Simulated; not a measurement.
{"property": "local vibrational modes of a defect", "host": "α-Al₂O₃", "formula": "Al2O3", "defect": "C on a site of O paired with Hf on a site of Al", "symbol": "C_O–Hf_Al", "charge": "-1", "space_group_of_the_host": "R-3c", "series": ["Local modes of C on a site of O paired with another defect, in α-Al₂O₃", "Local modes of C_O–Hf_Al in α-Al₂O₃, by charge", "Local modes of C_O–Hf_Al(-1) across hosts"], "method": "Every value is calculated by DFT, and not measured, in the plane-wave PAW program VASP 6.6.1, and is in the meta-GGA r²SCAN unless it's under another method's name. The cell has 80 sites, on the lattice of r²SCAN in our DFT code, with one mean-value k-point, a cutoff of 500 eV and the PAW files Al, C_GW_new, Hf_sv_GW and O_GW_new. Its charge has a uniform background, and its forces no correction for that. Each run began with a rough one in PBEsol, from neutral atoms, whose mismatch in charge can set off a BRMIX warning there. The form and spin that it starts from were the lowest at this charge in HSE06, in a search of many sites, shapes and spins in our DFT code, on an earlier build, in which this charge is stable for some Fermi levels. That leaves out states whose carrier spreads into the host's bands. Such a search misses a lower form in about 4% of cases. r²SCAN relaxed that start, and moved the light atom (C#1) by ±0.02 Å along three axes. The other force constants began as the perfect supercell's in r²SCAN, with guessed springs for new bonds. Those that a local mode needs were then calculated, by further moves along it, until at least 95% of it lay along calculated moves. That analysis is by our own code. To compare methods, the screened hybrid HSE06 and the GGAs PBEsol and RPBE were each set to relax the defect in that cell, and to move it there along the highest of those modes, up to three (only the highest of a degenerate set), allowing for a small change in their shape. All keep that one lattice. Each method's own would change its values. There is no dispersion term, spin–orbit coupling, temperature or zero-point expansion of the lattice.", "lab_check": "For modes of heavier atoms, r²SCAN passed a check against 45 measured lines in semiconductors, with none in an oxide. It found no mode for one. Its harmonic values of the rest were 2.0% off on average and 9% at worst, and its changes between defects in one host were 8% off, with the right sign in 269 of the 270 that were over 3%. HSE06 was about 2% off, and PBEsol and RPBE 3 to 4% too low. Over both H and heavier atoms, 45 isotope shifts were 4.6% off. Most of the measured lines were read in abstracts, reviews and tables, and no mode in a gap of the host's bands was among them.", "known_error": "In 95 defects in oxides, nitrides and other crystals with wide gaps, a cell of about twice this size changed local modes by 0.5% on average and 2.6% at most, but for one that relaxed otherwise. A 2×2×2 k-mesh changed those of about 120 defects by 0.2% on average and 3% at most. Harder PAW files at 950 eV changed 115 defects' modes by 0.5% on average and 7% at most. Moving every atom changed three defects' by at most 0.2%. A mode near a band's edge can count as local in one cell and not in another, and one can be missed if it's weakly localised, above all in a gap, or if it lies mostly on a displaced neighbour. Under 1,000 cm⁻¹ HSE06's values, which come from its forces, are now and then rough. ", "definitions": "A local mode here lies outside the perfect crystal's phonon bands (over 1% above their top, or in a gap and 2.5% clear of them), and has at least 30% of its kinetic energy on the light atoms and their neighbours. The defect's other atoms may have modes of their own, which are given apart, and only where they were calculated and lie over 2% above the bands. The point group is that of the atoms within about 3 Å of the defect, to 0.05 Å. Modes that it makes degenerate are given as one, at their mean, since the cell's shape and its k-points can split them, and can lower the point group too. Wavenumbers are harmonic unless they're called anharmonic, and are for each element's commonest isotope. Whether a mode shows in infrared absorption or Raman scattering isn't calculated. A light atom's force constants and own wavenumbers are with every other atom held, along its three principal axes, and aren't lines of a spectrum. Its quartiles are those of the wavenumbers among which its kinetic energy along that axis is shared once all atoms move. Inside the host's bands these are rough, since they rest mostly on the perfect crystal's force constants, and are no sharp lines. A small v is a vacancy.", "structure_in_r²SCAN": {"shape": "One C lies on a 4-fold site of O, with 3 Al at 1.85 to 1.94 Å and 1 Hf at 1.97 Å. One Hf lies on a 6-fold site of Al, with 1 C at 1.97 Å and 5 O at 1.99 to 2.18 Å. Those two atoms are 1.97 Å apart.", "point_group": "C1", "atoms_Å": {"C#1": "0.000 0.000 0.000", "Al#2": "-1.693 -0.050 0.743", "Al#3": "0.713 -1.515 -0.840", "Al#4": "0.637 1.286 1.302", "Hf#5": "0.677 1.195 -1.405"}, "largest_force_left_eV/Å": 0.005}, "electrons_in_r²SCAN": {"net_spin_μB": 0, "least_gap_within_one_spin_at_the_k_point_eV": 3.69, "energies_of_other_net_spins_above_it_unrelaxed_eV": {"2 μB": 3.61}}, "top_of_the_host's_phonon_bands_in_r²SCAN": "877 cm⁻¹, from the force constants of a perfect cell of 190 sites. Those lack the long-range field of the longest longitudinal optical waves, which may lie higher, or in a gap. Without that field a gap among the optical bands can also close, and a mode in it then isn't listed.", "local_modes": [{"r²SCAN_wavenumber_cm⁻¹": 1061, "degeneracy": 1, "lies": "21% above the host's phonon bands", "shares_of_its_kinetic_energy": {"C#1": 0.85, "Al#2": 0.06}, "moves_for_a_longest_of_1": {"C#1": "0.69 0.10 -0.72", "Al#2": "-0.16 0.00 0.08", "Al#3": "-0.04 0.05 0.05"}, "changes_of_bonds_with_those_moves": {"C#1–Al#2": 1.1, "C#1–Al#3": -0.57, "C#1–Al#4": 0.21, "C#1–Hf#5": -0.84}, "direction_of_C#1's_move": "44° from the c axis", "isotopes_in_r²SCAN": [{"change": "¹³C in place of ¹²C at C#1", "wavenumber_cm⁻¹": 1026, "shift_cm⁻¹": -35.1}], "by_method_cm⁻¹": {"r²SCAN": 1061, "HSE06": 1061, "PBEsol": 1040, "RPBE": 1051}, "methods'_range_as_%_of_their_mean": 2.0}, {"r²SCAN_wavenumber_cm⁻¹": 933, "degeneracy": 1, "lies": "6% above the host's phonon bands", "shares_of_its_kinetic_energy": {"C#1": 0.67, "Al#3": 0.08}, "moves_for_a_longest_of_1": {"C#1": "0.07 0.97 0.21", "Al#3": "0.06 -0.20 -0.08", "Al#4": "-0.03 -0.09 -0.05"}, "changes_of_bonds_with_those_moves": {"C#1–Al#3": 1.08, "C#1–Al#4": -0.92, "C#1–Hf#5": -0.48}, "direction_of_C#1's_move": "78° from the c axis", "isotopes_in_r²SCAN": [{"change": "¹³C in place of ¹²C at C#1", "wavenumber_cm⁻¹": 910, "shift_cm⁻¹": -23.1}], "by_method_cm⁻¹": {"r²SCAN": 933, "HSE06": 932, "PBEsol": 917, "RPBE": 930}, "methods'_range_as_%_of_their_mean": 1.7}], "light_atoms_in_r²SCAN": [{"atom": "C#1", "neighbours_Å": {"Al#2": 1.85, "Al#3": 1.874, "Al#4": 1.938, "Hf#5": 1.965}, "principal_axes": [{"axis": "0.68 0.15 -0.72", "force_constant_eV/Å²": 44.1, "own_wavenumber_cm⁻¹": 1000, "quartiles_cm⁻¹": [1060, 1060, 1060]}, {"axis": "-0.05 -0.97 -0.24", "force_constant_eV/Å²": 31.7, "own_wavenumber_cm⁻¹": 848, "quartiles_cm⁻¹": [810, 930, 930]}, {"axis": "0.74 -0.20 0.65", "force_constant_eV/Å²": 16.4, "own_wavenumber_cm⁻¹": 609, "quartiles_cm⁻¹": [430, 650, 710]}]}], "bonds_by_method_Å": {"mean from C#1 to Al#2 and Al#3": {"r²SCAN": 1.862, "HSE06": 1.861, "PBEsol": 1.861, "RPBE": 1.856}}, "host_crystal": {"primitive_cell_Å": ["-4.7596 0.0000 0.0000", "2.3798 -4.1219 0.0000", "-2.3798 1.3740 4.3321"], "supercell_matrices": {"80 sites": [[-2, -2, 0], [-2, 0, 0], [0, 0, -2]]}}, "run_times": ["r²SCAN relaxation, force constants and local modes, in VASP, in the small cell (80 atoms): 1,163 s on 16 vCPUs (AMD EPYC).", "HSE06 relaxation and displacements, in VASP, in the small cell (80 atoms): 1,571 s on 16 vCPUs (AMD EPYC).", "PBEsol relaxation and displacements, in VASP, in the small cell (80 atoms): 208 s on 16 vCPUs (Intel Xeon).", "RPBE relaxation and displacements, in VASP, in the small cell (80 atoms): 212 s on 16 vCPUs (AMD EPYC).", "r²SCAN single point at another spin, in VASP, in the small cell (80 atoms): 128 s on 16 vCPUs (AMD EPYC)."]}